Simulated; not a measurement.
{"property": "nucleation of a metal on a surface: a small cluster, flat against heaped", "metal": "Pd", "atoms": 2, "substrate": "monolayer WSe₂", "series": ["Pd clusters on monolayer WSe₂, by the number of atoms", "Clusters of 2 atoms on monolayer WSe₂, by the metal", "Clusters of 2 Pd atoms, by the substrate"], "slab": "It's one free-standing layer. Its cell has 48 atoms.", "method": "Plane-wave PAW DFT, with a dipole correction, a 2×2 k-mesh and 0.03 eV of Gaussian smearing, from which the energies are extrapolated to none. r²SCAN+rVV10 (cutoff 450 eV) chose the structures. PBEsol (420 eV) and rev-vdW-DF2 (420 eV) relaxed those again wherever they give a value, with no wider search. Each of these has its own lattice constant. HSE06+D3(BJ) (420 eV) gives single points on r²SCAN+rVV10's structures. In the DFT code each final energy had a search for lower electronic states with collinear spins, which doesn't try every magnetic order. There is no spin–orbit, zero-point or thermal term, and no vibrations were calculated. The free atom is in each method's lowest state, which needn't be the real atom's.", "search": "The learned potentials PET-MAD-S v1.6.0 and PET-OMat-S v1.0.0 (with D3) and a third one relaxed 350 random, grown and altered starts, and any that split or came within 4.3 Å of its periodic image was dropped. r²SCAN+rVV10 at 450 eV on a 1×1 k-mesh shifted off Γ began to relax 10 of their low structures, and went on with 6, of which 3 had the full settings. A potential also chose some of the relaxations' steps, but every structure here ends on DFT's own forces (at most 0.06 eV/Å, or 0.08 in the other relaxed methods).", "definitions": "A cluster is heaped if an atom sits on top of others, or stands over 1.2 Å above one and clearly further from the slab, so an upright one counts. Any other is called flat, and can be tilted, puckered or even three-dimensional. Either may be a saddle. One under which a bond of the slab has parted counts apart, as reacted. Reactions, alloying and defects weren't searched for. But for their difference, the energies are of the lower of flat and heaped, and a positive binding is a gain.", "known_errors": "This method missed our own marks against measurements. In r²SCAN+rVV10, dimers' binding on metals had a median error of 47% (0.09 eV; always guessing the measured median gives 34%), too strong in 6 of 14, with the right sign in 10 of 11 changes over 0.1 eV. Lone atoms' binding, nearly all on metals, had a median error of 26% (0.53 eV; always guessing the measured median gives 15%), too strong in 21 of 26, with the right sign in 48 of 62 changes over 0.1 eV. Whether the flat cluster of six is the lower gave the observed wetting in 50 of 59 pairs, and wrongly said 'wets' in 9 and 'does not wet' in 0, while guessing that metals alone are wetted gets 50. No nitride, silica or passivated face was among these. A search of twice the effort from another seed, on 25 random pairs of this sort, ended over 0.1 eV lower for 8 of 129 structures and as much higher for 1 (by at most 1.2 eV, or 11% of that one's binding against free atoms). It found 6 forms that the first hadn't, and missed 3. With a denser mesh (and a metal one layer thicker) or a wider sheet, the binding per atom of 12 clusters of four against free atoms moved by at most 0.09 eV (2%). Heaped less flat moved by at most 0.11 eV (10% of its mean size), but for one case whose new search missed the lowest heap, by 2.0 eV.", "doubts": ["Bulk Pd is magnetic in r²SCAN+rVV10, which the real metal isn't."], "energies_eV": {"heaped less flat, for the whole cluster (positive if flat is lower)": {"r²SCAN+rVV10": 1.91, "PBEsol": 2.27, "rev-vdW-DF2": 1.76, "HSE06+D3(BJ)": 1.95}, "binding per atom, against lone adatoms": {"r²SCAN+rVV10": 0.07, "PBEsol": 0.06, "rev-vdW-DF2": 0.07, "HSE06+D3(BJ)": 0.03}, "binding of the last atom, against a lone adatom": {"r²SCAN+rVV10": 0.14, "PBEsol": 0.11, "rev-vdW-DF2": 0.13, "HSE06+D3(BJ)": 0.07}, "energy per atom over the bulk metal": {"r²SCAN+rVV10": 2.12, "PBEsol": 2.0, "rev-vdW-DF2": 1.99}, "binding per atom, against free atoms": {"r²SCAN+rVV10": 2.32, "PBEsol": 2.45, "rev-vdW-DF2": 2.03, "HSE06+D3(BJ)": 2.08}}, "agreement_on_the_sign": {"heaped less flat, for the whole cluster (positive if flat is lower)": "all 4 methods agree", "binding per atom, against lone adatoms": "too close to tell, as a value is within 0.04 eV of zero"}, "structures_in_r²SCAN+rVV10": {"surface_cell_ang": [[13.2, 0.0], [6.6, 11.43]], "flat": {"shape": "a line", "raised_atoms": 0, "distances_between_neighbours_ang": [3.02], "each_atom's_nearest_in_the_slab_ang": ["Se 2.39, Se 2.45, Se 2.55", "Se 2.39, Se 2.44, Se 2.55"], "heights_over_the_clean_slab's_highest_atom_but_H_ang": [1.46, 1.46], "largest_move_of_a_slab_atom_but_H_ang": 0.15, "bader_charge_e": 0.08, "atoms'_Hirshfeld_moments_muB": [0.0, 0.0], "moment_of_the_cell_muB": 0.0, "highest_filled_and_lowest_empty_level_on_the_mesh_from_the_vacuum_eV": [-5.01, -3.47], "binding_within_the_cluster_lifted_off_and_frozen_eV": 0.89, "binding_of_that_frozen_cluster_to_the_slab_eV": 3.75, "distance_to_its_periodic_image_ang": 10.2, "atoms_from_its_middle_ang": ["Pd -0.76 1.31 0.00", "Pd 0.76 -1.31 0.00"], "nearest_slab_atoms_ang": ["Se -0.99 -0.57 -1.45", "Se 2.54 -0.44 -1.43", "Se 0.89 2.42 -1.43", "Se -2.58 2.40 -1.41", "Se 0.79 -3.43 -1.41", "W -0.86 1.43 -3.07", "W 0.81 -1.46 -3.07"]}, "heaped": {"shape": "a line", "raised_atoms": 1, "distances_between_neighbours_ang": [2.44], "each_atom's_nearest_in_the_slab_ang": ["Se 4.85", "Se 2.41"], "heights_over_the_clean_slab's_highest_atom_but_H_ang": [4.8, 2.36], "largest_move_of_a_slab_atom_but_H_ang": 0.04, "bader_charge_e": -0.01, "atoms'_Hirshfeld_moments_muB": [1.1, 0.8], "moment_of_the_cell_muB": 2.0, "highest_filled_and_lowest_empty_level_on_the_mesh_from_the_vacuum_eV": [-4.89, -4.35], "binding_within_the_cluster_lifted_off_and_frozen_eV": 1.58, "binding_of_that_frozen_cluster_to_the_slab_eV": 1.15, "distance_to_its_periodic_image_ang": 13.2, "atoms_from_its_middle_ang": ["Pd 0.05 0.03 1.22", "Pd -0.05 -0.03 -1.22"], "nearest_slab_atoms_ang": ["Se -0.08 -0.10 -3.63"]}}, "states_in_HSE06+D3(BJ)": {"flat": {"moment_of_the_cell_muB": 0.0, "highest_filled_and_lowest_empty_level_on_the_mesh_from_the_vacuum_eV": [-5.3, -3.2]}, "heaped": {"moment_of_the_cell_muB": 2.0, "highest_filled_and_lowest_empty_level_on_the_mesh_from_the_vacuum_eV": [-4.92, -3.75]}, "clean slab": {"band_edges_from_the_vacuum_on_a_3x3_mesh_through_Gamma_eV": [-5.48, -3.44]}, "D3's_part_of_heaped_less_flat_which_can_jump_with_coordination_eV": 0.63}, "lone_adatom": {"binding_against_the_free_atom_eV": {"r²SCAN+rVV10": 2.25, "PBEsol": 2.39, "rev-vdW-DF2": 1.97, "HSE06+D3(BJ)": 2.04}, "in_r²SCAN+rVV10": {"each_atom's_nearest_in_the_slab_ang": ["Se 2.42, Se 2.42, Se 2.42"], "heights_over_the_clean_slab's_highest_atom_but_H_ang": [1.35], "largest_move_of_a_slab_atom_but_H_ang": 0.15, "bader_charge_e": 0.05, "atoms'_Hirshfeld_moments_muB": [0.0], "moment_of_the_cell_muB": 0.0, "highest_filled_and_lowest_empty_level_on_the_mesh_from_the_vacuum_eV": [-5.24, -3.31]}}, "free_atom's_unpaired_electrons": {"r²SCAN+rVV10": 0.0, "PBEsol": 0.0, "rev-vdW-DF2": 0.0, "HSE06+D3(BJ)": 0.0}, "bulk_metal_cohesive_energy_eV": {"r²SCAN+rVV10": 4.44, "PBEsol": 4.44, "rev-vdW-DF2": 4.02}, "clean_slab_in_r²SCAN+rVV10": {"band_edges_from_the_vacuum_on_a_3x3_mesh_through_Gamma_eV": [-5.35, -3.64]}, "run_times": ["relaxations with a learned potential, and not DFT, 5 runs (49 to 50 atoms): 1 to 8 s each on one shared H100.", "search for a cluster's structures on the learned potential PET-MAD-S v1.6.0, 2 runs (49 to 50 atoms): 96 to 121 s each on 8 vCPUs (AMD EPYC, Intel Xeon).", "search for a cluster's structures on the learned potential PET-OMat-S v1.0.0, 2 runs (49 to 50 atoms): 88 to 209 s each on 8 vCPUs (AMD EPYC).", "r²SCAN+rVV10 points of a first look at a cluster, in the DFT code, 8 runs (49 to 50 atoms): 146 to 243 s each on 8 vCPUs (AMD EPYC 9755).", "r²SCAN+rVV10 points of a first look at a cluster (first steps chosen on PET-MAD-S v1.6.0, corrected to them), in the DFT code, 6 runs (49 to 50 atoms): 188 to 610 s each on 8 vCPUs (AMD EPYC 9755, Intel Xeon).", "r²SCAN+rVV10 points of a first look at a cluster (first steps chosen on PET-OMat-S v1.0.0, corrected to them), in the DFT code, 2 runs (49 to 50 atoms): 170 to 206 s each on 8 vCPUs (AMD EPYC 9755).", "r²SCAN+rVV10 points that relax a cluster (first steps chosen on PET-OMat-S v1.0.0, corrected to them), in the DFT code (50 atoms): 135 s on 8 vCPUs (AMD EPYC 9755).", "r²SCAN+rVV10 points that relax a cluster (first steps chosen on PET-MAD-S v1.6.0, corrected to them), in the DFT code, 5 runs (49 to 50 atoms): 80 to 315 s each on 8 vCPUs (AMD EPYC 9755, Intel Xeon).", "r²SCAN+rVV10 points that relax a cluster, in the DFT code (50 atoms): 92 s on 8 vCPUs (AMD EPYC 9755).", "r²SCAN+rVV10 points that relax a cluster, with the search for lower states (first steps chosen on PET-MAD-S v1.6.0, corrected to them), in the DFT code, 3 runs (49 to 50 atoms): 290 to 778 s each on 16 vCPUs (AMD EPYC, Intel Xeon).", "r²SCAN+rVV10 points that relax a cluster, with the search for lower states, in the DFT code (50 atoms): 996 s on 16 vCPUs (AMD EPYC 9755).", "PBEsol points that relax a cluster, with the search for lower states, in the DFT code (50 atoms): 143 s on 16 vCPUs (Intel Xeon 6975P-C).", "rev-vdW-DF2 points that relax a cluster, with the search for lower states, in the DFT code (50 atoms): 225 s on 16 vCPUs (AMD EPYC 9755).", "HSE06+D3(BJ) single point of a cluster on its slab, with the search for lower states, in the DFT code, 3 runs (49 to 50 atoms): 624 to 3,739 s each on 32 vCPUs (AMD EPYC, AMD EPYC 9755).", "r²SCAN+rVV10 single points of a cluster lifted off its slab, with the search for lower states, in the DFT code, 2 runs (2 atoms): 50 to 64 s each on 8 vCPUs (AMD EPYC 9755).", "PBEsol points that relax a cluster, with the search for lower states (first steps chosen on PET-MAD-S v1.6.0, corrected to them), in the DFT code, 2 runs (49 to 50 atoms): 71 to 288 s each on 16 vCPUs (AMD EPYC, Intel Xeon).", "rev-vdW-DF2 points that relax a cluster, with the search for lower states (first steps chosen on PET-MAD-S v1.6.0, corrected to them), in the DFT code, 2 runs (49 to 50 atoms): 82 to 207 s each on 16 vCPUs (AMD EPYC).", "r²SCAN+rVV10 scan of a sheet's lattice constant in the DFT code (3 atoms): 15 s on 8 vCPUs (AMD EPYC).", "r²SCAN+rVV10 relaxation of a clean slab (48 atoms): 223 s on 16 vCPUs (AMD EPYC).", "test of whether clusters break a slab's bonds, on the learned potential PET-MAD-S v1.6.0 (52 atoms): 114 s on 4 vCPUs (AMD EPYC).", "test of whether clusters break a slab's bonds, on the learned potential PET-OMat-S v1.0.0 (52 atoms): 123 s on 4 vCPUs (AMD EPYC).", "drawing of a cluster's random starts, 14 runs (49 to 54 atoms): 3 to 6 s each on 4 vCPUs (AMD EPYC, Intel Xeon).", "PBEsol scan of a sheet's lattice constant in the DFT code (3 atoms): 18 s on 8 vCPUs (AMD EPYC).", "PBEsol relaxation of a clean slab, 2 runs (48 atoms): 10 to 51 s each on 16 vCPUs (AMD EPYC).", "rev-vdW-DF2 scan of a sheet's lattice constant in the DFT code (3 atoms): 22 s on 8 vCPUs (AMD EPYC).", "rev-vdW-DF2 relaxation of a clean slab, 2 runs (48 atoms): 14 to 85 s each on 16 vCPUs (AMD EPYC).", "r²SCAN+rVV10 single point of a clean slab, with the search for lower states, in the DFT code (48 atoms): 201 s on 16 vCPUs (AMD EPYC).", "r²SCAN+rVV10 states of a free atom in the DFT code (1 atoms): 108 s on 8 vCPUs (AMD EPYC).", "r²SCAN+rVV10 relaxation of a bulk metal in the DFT code (1 atoms): 9 s on 8 vCPUs (AMD EPYC).", "r²SCAN+rVV10 single point of a clean slab, for its band edges, in the DFT code (48 atoms): 7 s on one H200.", "PBEsol single point of a clean slab, with the search for lower states, in the DFT code (48 atoms): 54 s on 16 vCPUs (AMD EPYC).", "PBEsol states of a free atom in the DFT code (1 atoms): 14 s on 8 vCPUs (AMD EPYC).", "PBEsol relaxation of a bulk metal in the DFT code (1 atoms): 7 s on 8 vCPUs (AMD EPYC).", "rev-vdW-DF2 single point of a clean slab, with the search for lower states, in the DFT code (48 atoms): 63 s on 16 vCPUs (AMD EPYC).", "rev-vdW-DF2 states of a free atom in the DFT code (1 atoms): 28 s on 8 vCPUs (AMD EPYC).", "rev-vdW-DF2 relaxation of a bulk metal in the DFT code (1 atoms): 9 s on 8 vCPUs (AMD EPYC).", "HSE06+D3(BJ) single point of a clean slab, with the search for lower states, in the DFT code (48 atoms): 40 s on one H200.", "HSE06+D3(BJ) states of a free atom in the DFT code (1 atoms): 29 s on 8 vCPUs (AMD EPYC).", "HSE06+D3(BJ) single point of a clean slab, for its band edges, in the DFT code (48 atoms): 12 s on one H200."]}